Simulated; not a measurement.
{"formula": "Mo8Mn", "space_group": "I4/mmm", "property": "Bader charges", "method": {"name": "r²SCAN, with Bader's analysis of the density", "program": "our DFT code", "known_error": "In our tests on over 100 crystals, our DFT code's and VASP's mean charges of an element differed by 0.01 e in the median, and by about 0.3 e at most, in perchlorates, where our DFT code's match a calculation with all the electrons."}, "notes": ["A Bader charge is not an oxidation state: in a salt it's usually smaller, and in an alloy it also counts how the atoms share the space.", "Our own script averages the atoms' charges, and gives any maximum of the density on a bond between two like atoms of a non-metal or metalloid to those atoms.", "Electrons between the atoms, as in an electride, count as an atom's unless the density has a maximum there.", "The remaining notes are on the crystal's structure and ground state.", "r²SCAN can give a metal moments that are too large, or that the real one lacks, and can choose the wrong order."], "values": {"mean_charges_e": {"Mo": -0.02, "Mn": 0.19}, "mean_basin_volumes_Å3": {"Mo": 15.8, "Mn": 12.4}}, "structure": {"cell": {"a": 9.4, "c": 3.142}, "sites": [["Mo", "8h", 0.3324, 0.3324, 0], ["Mo", "8i", 0.3304, 0, 0], ["Mn", "2a", 0, 0, 0]], "relaxed_in": "r²SCAN", "starting_structure": "a guess, made by putting other elements into a known structure and scaling its cell"}, "ground_state": {"method": "r²SCAN", "program": "our DFT code", "energy_above_hull_meV_per_atom": 47, "magnetic_order": "antiferromagnetic"}, "run_times": {"this_property": ["Our DFT code, r²SCAN single point with Bader charges (18 atoms, 324 k-points, spin-polarised): 59 s on 16 vCPUs (AMD EPYC)."]}}